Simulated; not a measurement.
{"series": "Core-level shifts of N in litharge-type SnO", "what_changes": "its site, its partner and the charge", "about": "These values are gathered from the members' own records, and the series may have further members that aren't given here. A pair of members is compared in the methods that have both. The methods disagree on it if two put it in opposite orders, each by more than any stated margin, and it's otherwise too close to tell if one is within that margin. Signs are counted likewise. A percentage is null where the mean size is within the margin. Agreement between methods doesn't show that they're right.", "quantities": [{"quantity": "its N 1s shift, against the line of N_O(-1) in the same crystal, in eV", "methods_and_checks": ["Each is a ΔSCF shift in VASP, with a whole core hole, on r²SCAN's structure in a cell of 120 sites, and is positive for a higher binding energy. A small v is a vacancy. This method missed its lab check: r²SCAN's shifts of hosts' atoms were a mean 56% off those measured for the same bonds at surfaces, at interfaces and in films, mostly too large at charged defects and too small at neutral ones, and its shifts of guests were 89% off. That of Si–H in silicon had the wrong sign, and no metal's line was checked."], "members": [{"member": "F_O–N_O(0)", "note": "The N has 4 Sn at 2.16 to 2.20 Å, 1 F at 2.75 Å and 3 O at 2.78 Å.", "r²SCAN": 0.3, "HSE06": 0.3, "PBEsol": 0.28}, {"member": "N_O–H_i(0)", "note": "The N has 1 H at 1.03 Å, 3 Sn at 2.18 to 2.19 Å and 2 O at 2.70 Å.", "r²SCAN": 1.13, "HSE06": 1.1, "PBEsol": 1.0}, {"member": "N_O–v_O(+1)", "note": "The N has 4 Sn at 2.15 to 2.24 Å.", "r²SCAN": 0.62, "HSE06": 0.63, "PBEsol": 0.59}, {"member": "N_O–v_O(-1)", "note": "The N has 4 Sn at 2.15 to 2.20 Å and 3 O at 2.77 to 2.78 Å.", "r²SCAN": 0.12, "HSE06": 0.12, "PBEsol": 0.12}], "agreement": {"margin": 0.1, "all methods": {"on_each_member's_sign": {"agree": 4, "disagree": 0}, "on_each_pair's_order": {"agree": 6, "disagree": 0}}, "HSE06 against r²SCAN": {"on_each_member's_sign": {"agree": 4, "disagree": 0}, "on_each_pair's_order": {"agree": 6, "disagree": 0}, "mean_difference": -0.005, "mean_absolute_difference_as_percent_of_the_mean_size": 1.8, "mean_absolute_difference_in_changes_between_members_as_percent_of_their_mean_size": 3.6}, "PBEsol against r²SCAN": {"on_each_member's_sign": {"agree": 4, "disagree": 0}, "on_each_pair's_order": {"agree": 6, "disagree": 0}, "mean_difference": -0.045, "mean_absolute_difference_as_percent_of_the_mean_size": 8.3, "mean_absolute_difference_in_changes_between_members_as_percent_of_their_mean_size": 11.9}}}]}